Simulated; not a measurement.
{"series": "Thermal ALD from [RhCl(PF3)2]2 and O2", "what_changes": "the film or its face", "about": "These values are gathered from the members' own records, and the series may have further members that aren't given here. A pair of members is compared in the methods that have both. The methods disagree on it if two put it in opposite orders, each by more than any stated margin, and it's otherwise too close to tell if one is within that margin. Signs are counted likewise. A percentage is null where the mean size is within the margin. Agreement between methods doesn't show that they're right.", "quantities": [{"quantity": "the lowest temperature at which the film grows, limited or not, in K", "methods_and_checks": ["Our own mean-field simulations of thermal ALD on one face of the film, every 25 °C from 50 to 650 °C, with rate constants from plane-wave DFT: rev-vdW-DF2's structures and vibrations, and each functional's single points. Doses are 10 Pa of the precursor for 2 s and 100 Pa of each co-reactant for 10 s. optB88-vdW is close kin to rev-vdW-DF2, and RPBE has no dispersion, which can give a molecule a false barrier to landing. The model has only the film's own surface and buries free carbon only where a quantity says so, so it can miss the decomposition that ends a real window. It assumes that by-products never return, so that an uphill cycle can run, that a dose of Si or B limits itself, and that just one layer of a compound film can react in a cycle, and mixes freely. It also assumes that H and a co-reactant's own species don't crowd the precursor's, though in DFT's layers they do. Many windows rest on that, so a note gives rev-vdW-DF2's value with shared crowding where it differs. Each cycle has its own list of steps, whose choice can change a carbon-bearing precursor's growth hundreds of times, and decide whether there is any. A full layer can jam, since a step's products need their whole size in it, which can give a false lack of growth. Growth can be very sensitive to those sizes: making one residue 7% smaller cut one cycle's a hundredfold, and giving fragments that differ only in H their own sizes, in place of one, moved some onsets by over 200 K, in several functionals alike. Growth counts as the film's where it's near its composition, the precursor doesn't go on depositing with its residues, and no one foreign solid stays favoured, with over one atom a nm² of its foreign elements on the face, through all the doses (in unlimited growth, the precursor's) of the last cycle, or of most of the last ones where they swing. One usually is after some dose, so a real film may be impure. Growth doesn't count as self-limited where a longer dose of the precursor, or of a co-reactant with Al or Zn, was found to raise the deposit steeply, to several layers. All four functionals put every checked deposition from a halide, a carbonyl or RuO4 too far uphill, by about half of its enthalpy's mean size, so a lack of growth, or etching, may be false even where they agree. This model missed our pass mark against published processes (70% of each outcome right, and temperatures within 50 K, better than guessing their median and 75% in order). So did an earlier version, whose cases guided its changes. It ran at its own doses, on flat faces, and is fitted to no case, but wasn't built blind to any. Growth counted, self-limited or not, at any temperature that the paper tried, unless one foreign solid stayed favoured. The figures are rev-vdW-DF2's. Its new cases are too few for a pass. Of 6 processes that grew the metal, it grew it in 3, but all of those are just old cases with one more dose. In 6 that grew an oxide or a nitride, it grew no metal, but nothing else either. For 7 precursors, its temperatures of decomposition were a mean 219 K from the published ones (42% of the absolute temperature; +162 K with its sign), or 120 K (23%; +40 K) if their carbon can become graphite, against 85 K for guessing their median. Many of the published ones are only upper bounds, and one is disputed. On the old cases, which are no test of the changes, it grew the metal in 19 of the 24 that did (RPBE in 4, and rev-vdW-DF2 in 2 if every adsorbate crowds every other), and wrongly in 3 of the 11 that didn't. It was off by 78 K (16%; +58 K) in 18 lowest reported temperatures of growth, against 47 K for guessing, and by 267 K (50%; +255 K) in 8 of decomposition, or 126 K (24%; +37 K) with graphite, against 86 K. Temperatures outside 50 to 650 °C count as those ends, and without graphite 9 of the 15 precursors didn't decompose below 650 °C. Most of the processes that grew the metal burn the ligands of Ru, Rh or Ir, and none confirms the model's growth from a chloride, or of a silicide or an aluminide. The model also missed our pass mark on published processes for Co, Cu, Ni, Pt, W and four nitrides, with no silicide or aluminide among them. They were listed beforehand, but the model was then changed after runs on closely related cycles, and a few weren't calculated. In rev-vdW-DF2 it grew the metal in 13 of 15 that did (7 if every adsorbate crowds every other, and 4 in RPBE), though two of those were only a Cu precursor's own decomposition. The count stayed at 13 until more of nitrogen's steps were added, which made it 14, but that came after these results had been seen, so the gain is no test. It grew the metal in just 2 of 12 more that had been set aside as poorer tests. It grew a conducting nitride in 2 of 10 that did, and only from 450 °C. Of 28 that gave an oxide, another nitride or nothing, it wrongly grew the conductor in 11 (4 with that crowding), and nothing in 14. With O₂ or O₃ as the only co-reactant, all 12 processes of Co, Cu, Ni and W really gave oxides, but it gave the metal in 7. It was off by a mean 122 K (23% of the absolute temperature; +89 K with its sign) in 11 lowest reported temperatures of growth, most of all on the nitrides, against 79 K for guessing their median. In 11 temperatures of decomposition, many only bounds and none on Cu or Ni, it was off by 264 K (51%; +264 K), or 135 K (26%; +84 K) with graphite, against 66 K. Those figures count as 650 °C the 2 that didn't grow below that, and the 7 that didn't decompose (1 with graphite)."], "members": [{"member": "Rh(100)", "note": "The cycles already deposit from 623 K in rev-vdW-DF2 (solid RhO2) and 648 K in optB88-vdW (solid RhO2), and only the favouring of that solid keeps this from counting. How much of it would form wasn't calculated. RhO2 leaves as fast as its vapour pressure in the model allows at 350 to 425 °C in RPBE. That rate is an upper bound, and the pressure can be several powers of ten off, so any etching, onset or end of growth there is unsure. Near or below the simulated amounts of O*, DFT's layers rebuild the face or react, so their saturation is unsure, and a real face may go on reacting.", "rev-vdW-DF2": 698.0, "r²SCAN+rVV10": 623.0, "optB88-vdW": 748.0, "RPBE": 548.0}, {"member": "Rh(111)", "note": "None up to 923 K in RPBE. The cycles already deposit from 698 K in rev-vdW-DF2 (solid RhO2) and 698 K in optB88-vdW (solid RhO2), and only the favouring of that solid keeps this from counting. How much of it would form wasn't calculated. RhCl3 (which is assumed to be as volatile as RhI3) or RhO2 leaves as fast as its vapour pressure in the model allows at 550 to 625 °C in r²SCAN+rVV10; 525 °C in optB88-vdW; 350 to 400 °C in RPBE. That rate is an upper bound, and the pressure can be several powers of ten off, so any etching, onset or end of growth there is unsure. Up to 400 °C the film is etched as RhO2 in only some functionals (375 to 400 °C in RPBE), so that may be their error. At 375 °C that gas's vapour pressure is about 1e-17 Pa in rev-vdW-DF2, 1e-23 Pa in r²SCAN+rVV10, 1e-18 Pa in optB88-vdW and 1e-5 Pa in RPBE.", "rev-vdW-DF2": 748.0, "r²SCAN+rVV10": 773.0, "optB88-vdW": 798.0}, {"member": "Rh(211)", "note": "The cycles already deposit from 648 K in rev-vdW-DF2 (solid RhO2), 723 K in r²SCAN+rVV10 (solid Rh2O3) and 648 K in optB88-vdW (solid RhO2), and only the favouring of that solid keeps this from counting. How much of it would form wasn't calculated. In the model all sites are alike, and each fragment and top has the best place that was found, so on this face every site can act as the step's edge, and the terraces have no paths of their own. RhCl3 (which is assumed to be as volatile as RhI3) or RhO2 leaves as fast as its vapour pressure in the model allows at 550 to 625 °C in r²SCAN+rVV10; 525 to 550 °C in optB88-vdW; 350 to 425 °C in RPBE. That rate is an upper bound, and the pressure can be several powers of ten off, so any etching, onset or end of growth there is unsure. Up to 400 °C the film is etched as RhO2 in only some functionals (375 to 400 °C in RPBE), so that may be their error. At 375 °C that gas's vapour pressure is about 1e-17 Pa in rev-vdW-DF2, 1e-23 Pa in r²SCAN+rVV10, 1e-18 Pa in optB88-vdW and 1e-5 Pa in RPBE. In rev-vdW-DF2 at 75 and 325 to 650 °C the cycles leave over 1.5 units of adsorbed oxide on each nm². It's crowded by its footprint, a rough rule on which the growth can depend strongly. Near or below the simulated amounts of O*, DFT's layers rebuild the face or react, so their saturation is unsure, and a real face may go on reacting.", "rev-vdW-DF2": 698.0, "r²SCAN+rVV10": 748.0, "optB88-vdW": 698.0, "RPBE": 398.0}], "agreement": {"margin": 25.0, "all methods but RPBE": {"on_each_member's_sign": {"agree": 3, "disagree": 0}, "on_each_pair's_order": {"agree": 1, "disagree": 1, "too_close_to_tell": 1}}, "all methods": {"on_each_member's_sign": {"agree": 3, "disagree": 0}, "on_each_pair's_order": {"agree": 1, "disagree": 1, "too_close_to_tell": 1}}, "r²SCAN+rVV10 against rev-vdW-DF2": {"on_each_member's_sign": {"agree": 3, "disagree": 0}, "on_each_pair's_order": {"agree": 1, "disagree": 0, "too_close_to_tell": 2}, "mean_difference": 0.0, "mean_absolute_difference_as_percent_of_the_mean_size": 7.0, "mean_absolute_difference_in_changes_between_members_as_percent_of_their_mean_size": 250.0}, "optB88-vdW against rev-vdW-DF2": {"on_each_member's_sign": {"agree": 3, "disagree": 0}, "on_each_pair's_order": {"agree": 2, "disagree": 0, "too_close_to_tell": 1}, "mean_difference": 33.3, "mean_absolute_difference_as_percent_of_the_mean_size": 4.7, "mean_absolute_difference_in_changes_between_members_as_percent_of_their_mean_size": 100.0}, "RPBE against rev-vdW-DF2": {"on_each_member's_sign": {"agree": 2, "disagree": 0}, "on_each_pair's_order": {"agree": 0, "disagree": 0, "too_close_to_tell": 1}, "mean_difference": -225.0, "mean_absolute_difference_as_percent_of_the_mean_size": 32.2, "mean_absolute_difference_in_changes_between_members_as_percent_of_their_mean_size": null}}}, {"quantity": "the lowest temperature at which the precursor by itself goes on depositing its metal, or a carbide, nitride, oxide or phosphide of it, in K", "methods_and_checks": ["Our own mean-field simulations of thermal ALD on one face of the film, every 25 °C from 50 to 650 °C, with rate constants from plane-wave DFT: rev-vdW-DF2's structures and vibrations, and each functional's single points. Doses are 10 Pa of the precursor for 2 s and 100 Pa of each co-reactant for 10 s. optB88-vdW is close kin to rev-vdW-DF2, and RPBE has no dispersion, which can give a molecule a false barrier to landing. The model has only the film's own surface and buries free carbon only where a quantity says so, so it can miss the decomposition that ends a real window. It assumes that by-products never return, so that an uphill cycle can run, that a dose of Si or B limits itself, and that just one layer of a compound film can react in a cycle, and mixes freely. It also assumes that H and a co-reactant's own species don't crowd the precursor's, though in DFT's layers they do. Many windows rest on that, so a note gives rev-vdW-DF2's value with shared crowding where it differs. Each cycle has its own list of steps, whose choice can change a carbon-bearing precursor's growth hundreds of times, and decide whether there is any. A full layer can jam, since a step's products need their whole size in it, which can give a false lack of growth. Growth can be very sensitive to those sizes: making one residue 7% smaller cut one cycle's a hundredfold, and giving fragments that differ only in H their own sizes, in place of one, moved some onsets by over 200 K, in several functionals alike. Growth counts as the film's where it's near its composition, the precursor doesn't go on depositing with its residues, and no one foreign solid stays favoured, with over one atom a nm² of its foreign elements on the face, through all the doses (in unlimited growth, the precursor's) of the last cycle, or of most of the last ones where they swing. One usually is after some dose, so a real film may be impure. Growth doesn't count as self-limited where a longer dose of the precursor, or of a co-reactant with Al or Zn, was found to raise the deposit steeply, to several layers. All four functionals put every checked deposition from a halide, a carbonyl or RuO4 too far uphill, by about half of its enthalpy's mean size, so a lack of growth, or etching, may be false even where they agree. This model missed our pass mark against published processes (70% of each outcome right, and temperatures within 50 K, better than guessing their median and 75% in order). So did an earlier version, whose cases guided its changes. It ran at its own doses, on flat faces, and is fitted to no case, but wasn't built blind to any. Growth counted, self-limited or not, at any temperature that the paper tried, unless one foreign solid stayed favoured. The figures are rev-vdW-DF2's. Its new cases are too few for a pass. Of 6 processes that grew the metal, it grew it in 3, but all of those are just old cases with one more dose. In 6 that grew an oxide or a nitride, it grew no metal, but nothing else either. For 7 precursors, its temperatures of decomposition were a mean 219 K from the published ones (42% of the absolute temperature; +162 K with its sign), or 120 K (23%; +40 K) if their carbon can become graphite, against 85 K for guessing their median. Many of the published ones are only upper bounds, and one is disputed. On the old cases, which are no test of the changes, it grew the metal in 19 of the 24 that did (RPBE in 4, and rev-vdW-DF2 in 2 if every adsorbate crowds every other), and wrongly in 3 of the 11 that didn't. It was off by 78 K (16%; +58 K) in 18 lowest reported temperatures of growth, against 47 K for guessing, and by 267 K (50%; +255 K) in 8 of decomposition, or 126 K (24%; +37 K) with graphite, against 86 K. Temperatures outside 50 to 650 °C count as those ends, and without graphite 9 of the 15 precursors didn't decompose below 650 °C. Most of the processes that grew the metal burn the ligands of Ru, Rh or Ir, and none confirms the model's growth from a chloride, or of a silicide or an aluminide. The model also missed our pass mark on published processes for Co, Cu, Ni, Pt, W and four nitrides, with no silicide or aluminide among them. They were listed beforehand, but the model was then changed after runs on closely related cycles, and a few weren't calculated. In rev-vdW-DF2 it grew the metal in 13 of 15 that did (7 if every adsorbate crowds every other, and 4 in RPBE), though two of those were only a Cu precursor's own decomposition. The count stayed at 13 until more of nitrogen's steps were added, which made it 14, but that came after these results had been seen, so the gain is no test. It grew the metal in just 2 of 12 more that had been set aside as poorer tests. It grew a conducting nitride in 2 of 10 that did, and only from 450 °C. Of 28 that gave an oxide, another nitride or nothing, it wrongly grew the conductor in 11 (4 with that crowding), and nothing in 14. With O₂ or O₃ as the only co-reactant, all 12 processes of Co, Cu, Ni and W really gave oxides, but it gave the metal in 7. It was off by a mean 122 K (23% of the absolute temperature; +89 K with its sign) in 11 lowest reported temperatures of growth, most of all on the nitrides, against 79 K for guessing their median. In 11 temperatures of decomposition, many only bounds and none on Cu or Ni, it was off by 264 K (51%; +264 K), or 135 K (26%; +84 K) with graphite, against 66 K. Those figures count as 650 °C the 2 that didn't grow below that, and the 7 that didn't decompose (1 with graphite)."], "members": [{"member": "Rh(100)", "rev-vdW-DF2": 623.0, "r²SCAN+rVV10": 698.0, "optB88-vdW": 648.0, "RPBE": 598.0}, {"member": "Rh(111)", "note": "RhCl3 (which is assumed to be as volatile as RhI3) leaves as fast as its vapour pressure in the model allows at 550 to 625 °C in r²SCAN+rVV10; 525 °C in optB88-vdW. That rate is an upper bound, and the pressure can be several powers of ten off, so any etching, onset or end of growth there is unsure.", "rev-vdW-DF2": 648.0, "r²SCAN+rVV10": 698.0, "optB88-vdW": 623.0, "RPBE": 548.0}, {"member": "Rh(211)", "note": "In the model all sites are alike, and each fragment and top has the best place that was found, so on this face every site can act as the step's edge, and the terraces have no paths of their own. RhCl3 (which is assumed to be as volatile as RhI3) leaves as fast as its vapour pressure in the model allows at 550 to 625 °C in r²SCAN+rVV10; 525 to 550 °C in optB88-vdW. That rate is an upper bound, and the pressure can be several powers of ten off, so any etching, onset or end of growth there is unsure.", "rev-vdW-DF2": 573.0, "r²SCAN+rVV10": 648.0, "optB88-vdW": 573.0, "RPBE": 523.0}], "agreement": {"margin": 25.0, "all methods but RPBE": {"on_each_member's_sign": {"agree": 3, "disagree": 0}, "on_each_pair's_order": {"agree": 2, "disagree": 0, "too_close_to_tell": 1}}, "all methods": {"on_each_member's_sign": {"agree": 3, "disagree": 0}, "on_each_pair's_order": {"agree": 1, "disagree": 0, "too_close_to_tell": 2}}, "r²SCAN+rVV10 against rev-vdW-DF2": {"on_each_member's_sign": {"agree": 3, "disagree": 0}, "on_each_pair's_order": {"agree": 2, "disagree": 0, "too_close_to_tell": 1}, "mean_difference": 66.7, "mean_absolute_difference_as_percent_of_the_mean_size": 10.8, "mean_absolute_difference_in_changes_between_members_as_percent_of_their_mean_size": 33.3}, "optB88-vdW against rev-vdW-DF2": {"on_each_member's_sign": {"agree": 3, "disagree": 0}, "on_each_pair's_order": {"agree": 2, "disagree": 0, "too_close_to_tell": 1}, "mean_difference": 0.0, "mean_absolute_difference_as_percent_of_the_mean_size": 2.7, "mean_absolute_difference_in_changes_between_members_as_percent_of_their_mean_size": 66.7}, "RPBE against rev-vdW-DF2": {"on_each_member's_sign": {"agree": 3, "disagree": 0}, "on_each_pair's_order": {"agree": 1, "disagree": 0, "too_close_to_tell": 2}, "mean_difference": -58.3, "mean_absolute_difference_as_percent_of_the_mean_size": 9.5, "mean_absolute_difference_in_changes_between_members_as_percent_of_their_mean_size": 100.0}}}, {"quantity": "the width of the film's window of self-limited growth up to 400 °C, in K (25 for each temperature in it)", "methods_and_checks": ["Our own mean-field simulations of thermal ALD on one face of the film, every 25 °C from 50 to 650 °C, with rate constants from plane-wave DFT: rev-vdW-DF2's structures and vibrations, and each functional's single points. Doses are 10 Pa of the precursor for 2 s and 100 Pa of each co-reactant for 10 s. optB88-vdW is close kin to rev-vdW-DF2, and RPBE has no dispersion, which can give a molecule a false barrier to landing. The model has only the film's own surface and buries free carbon only where a quantity says so, so it can miss the decomposition that ends a real window. It assumes that by-products never return, so that an uphill cycle can run, that a dose of Si or B limits itself, and that just one layer of a compound film can react in a cycle, and mixes freely. It also assumes that H and a co-reactant's own species don't crowd the precursor's, though in DFT's layers they do. Many windows rest on that, so a note gives rev-vdW-DF2's value with shared crowding where it differs. Each cycle has its own list of steps, whose choice can change a carbon-bearing precursor's growth hundreds of times, and decide whether there is any. A full layer can jam, since a step's products need their whole size in it, which can give a false lack of growth. Growth can be very sensitive to those sizes: making one residue 7% smaller cut one cycle's a hundredfold, and giving fragments that differ only in H their own sizes, in place of one, moved some onsets by over 200 K, in several functionals alike. Growth counts as the film's where it's near its composition, the precursor doesn't go on depositing with its residues, and no one foreign solid stays favoured, with over one atom a nm² of its foreign elements on the face, through all the doses (in unlimited growth, the precursor's) of the last cycle, or of most of the last ones where they swing. One usually is after some dose, so a real film may be impure. Growth doesn't count as self-limited where a longer dose of the precursor, or of a co-reactant with Al or Zn, was found to raise the deposit steeply, to several layers. All four functionals put every checked deposition from a halide, a carbonyl or RuO4 too far uphill, by about half of its enthalpy's mean size, so a lack of growth, or etching, may be false even where they agree. This model missed our pass mark against published processes (70% of each outcome right, and temperatures within 50 K, better than guessing their median and 75% in order). So did an earlier version, whose cases guided its changes. It ran at its own doses, on flat faces, and is fitted to no case, but wasn't built blind to any. Growth counted, self-limited or not, at any temperature that the paper tried, unless one foreign solid stayed favoured. The figures are rev-vdW-DF2's. Its new cases are too few for a pass. Of 6 processes that grew the metal, it grew it in 3, but all of those are just old cases with one more dose. In 6 that grew an oxide or a nitride, it grew no metal, but nothing else either. For 7 precursors, its temperatures of decomposition were a mean 219 K from the published ones (42% of the absolute temperature; +162 K with its sign), or 120 K (23%; +40 K) if their carbon can become graphite, against 85 K for guessing their median. Many of the published ones are only upper bounds, and one is disputed. On the old cases, which are no test of the changes, it grew the metal in 19 of the 24 that did (RPBE in 4, and rev-vdW-DF2 in 2 if every adsorbate crowds every other), and wrongly in 3 of the 11 that didn't. It was off by 78 K (16%; +58 K) in 18 lowest reported temperatures of growth, against 47 K for guessing, and by 267 K (50%; +255 K) in 8 of decomposition, or 126 K (24%; +37 K) with graphite, against 86 K. Temperatures outside 50 to 650 °C count as those ends, and without graphite 9 of the 15 precursors didn't decompose below 650 °C. Most of the processes that grew the metal burn the ligands of Ru, Rh or Ir, and none confirms the model's growth from a chloride, or of a silicide or an aluminide. The model also missed our pass mark on published processes for Co, Cu, Ni, Pt, W and four nitrides, with no silicide or aluminide among them. They were listed beforehand, but the model was then changed after runs on closely related cycles, and a few weren't calculated. In rev-vdW-DF2 it grew the metal in 13 of 15 that did (7 if every adsorbate crowds every other, and 4 in RPBE), though two of those were only a Cu precursor's own decomposition. The count stayed at 13 until more of nitrogen's steps were added, which made it 14, but that came after these results had been seen, so the gain is no test. It grew the metal in just 2 of 12 more that had been set aside as poorer tests. It grew a conducting nitride in 2 of 10 that did, and only from 450 °C. Of 28 that gave an oxide, another nitride or nothing, it wrongly grew the conductor in 11 (4 with that crowding), and nothing in 14. With O₂ or O₃ as the only co-reactant, all 12 processes of Co, Cu, Ni and W really gave oxides, but it gave the metal in 7. It was off by a mean 122 K (23% of the absolute temperature; +89 K with its sign) in 11 lowest reported temperatures of growth, most of all on the nitrides, against 79 K for guessing their median. In 11 temperatures of decomposition, many only bounds and none on Cu or Ni, it was off by 264 K (51%; +264 K), or 135 K (26%; +84 K) with graphite, against 66 K. Those figures count as 650 °C the 2 that didn't grow below that, and the 7 that didn't decompose (1 with graphite)."], "members": [{"member": "Rh(100)", "note": "RhO2 leaves as fast as its vapour pressure in the model allows at 350 to 425 °C in RPBE. That rate is an upper bound, and the pressure can be several powers of ten off, so any etching, onset or end of growth there is unsure. Near or below the simulated amounts of O*, DFT's layers rebuild the face or react, so their saturation is unsure, and a real face may go on reacting.", "rev-vdW-DF2": 0.0, "optB88-vdW": 0.0}, {"member": "Rh(111)", "note": "RhCl3 (which is assumed to be as volatile as RhI3) or RhO2 leaves as fast as its vapour pressure in the model allows at 550 to 625 °C in r²SCAN+rVV10; 525 °C in optB88-vdW; 350 to 400 °C in RPBE. That rate is an upper bound, and the pressure can be several powers of ten off, so any etching, onset or end of growth there is unsure. Up to 400 °C the film is etched as RhO2 in only some functionals (375 to 400 °C in RPBE), so that may be their error. At 375 °C that gas's vapour pressure is about 1e-17 Pa in rev-vdW-DF2, 1e-23 Pa in r²SCAN+rVV10, 1e-18 Pa in optB88-vdW and 1e-5 Pa in RPBE.", "rev-vdW-DF2": 0.0, "r²SCAN+rVV10": 0.0, "optB88-vdW": 0.0, "RPBE": 0.0}, {"member": "Rh(211)", "note": "In the model all sites are alike, and each fragment and top has the best place that was found, so on this face every site can act as the step's edge, and the terraces have no paths of their own. RhCl3 (which is assumed to be as volatile as RhI3) or RhO2 leaves as fast as its vapour pressure in the model allows at 550 to 625 °C in r²SCAN+rVV10; 525 to 550 °C in optB88-vdW; 350 to 425 °C in RPBE. That rate is an upper bound, and the pressure can be several powers of ten off, so any etching, onset or end of growth there is unsure. Up to 400 °C the film is etched as RhO2 in only some functionals (375 to 400 °C in RPBE), so that may be their error. At 375 °C that gas's vapour pressure is about 1e-17 Pa in rev-vdW-DF2, 1e-23 Pa in r²SCAN+rVV10, 1e-18 Pa in optB88-vdW and 1e-5 Pa in RPBE. In rev-vdW-DF2 at 75 and 325 to 650 °C the cycles leave over 1.5 units of adsorbed oxide on each nm². It's crowded by its footprint, a rough rule on which the growth can depend strongly. Near or below the simulated amounts of O*, DFT's layers rebuild the face or react, so their saturation is unsure, and a real face may go on reacting.", "rev-vdW-DF2": 0.0, "r²SCAN+rVV10": 0.0, "optB88-vdW": 0.0, "RPBE": 25.0}]}]}